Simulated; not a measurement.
{"formula": "BaAuCmSe3", "space_group": "Cmcm", "property": "effective masses", "method": {"name": "r²SCAN+rVV10 without spin–orbit coupling or phonons, as the bare bands' conductivity masses, averaged over each edge's carriers at 300 K", "program": "The DFT code and BoltzTraP2 26.3.1", "known_error": "We have no test on magnets or on f bands, whose masses depend strongly on the functional."}, "notes": ["A carrier's mass is the harmonic mean over directions.", "The distance to the next band is the least at one k-point, among the states within 0.1 eV of the edge.", "The moments are held in their order, which a real crystal may have lost at 300 K. Another order, even of nearly the same energy, can halve or double a heavy mass.", "In reality an actinide's 5f bands are much changed by spin–orbit coupling and by correlation, which are left out, so the figures for any edge that is made of them are only a rough guide.", "The remaining notes are on the crystal's structure and ground state.", "Nearly all the compounds of Cm from which the hull is built are copies of like elements' compounds, so a missing competing phase is likelier than usual.", "The gap in r²SCAN+rVV10 is typically 20 to 30% too narrow, by our tests.", "r²SCAN+rVV10 can choose the wrong magnetic order, or give one to a crystal that really has none."], "structure": {"cell": {"a": 4.255, "b": 14.132, "c": 10.777}, "sites": [["Ba", "4c", 0, 0.2486, 0.25], ["Au", "4c", 0, 0.5353, 0.25], ["Cm", "4a", 0, 0, 0], ["Se", "4c", 0, 0.9203, 0.25], ["Se", "8f", 0, 0.3597, 0.5525]], "relaxed_in": "r²SCAN+rVV10", "starting_structure": "a guess, made by putting other elements into another crystal's structure, with its cell estimated from like compounds, by learned potentials and a fit to DFT's volumes"}, "values": {"electron_mass_mₑ": 1.1, "electron_masses_by_direction_mₑ": {"along a": 0.64, "along c": 1.4, "along b": 1.8}, "electron_density_of_states_mass_mₑ": 1.5, "effective_density_of_conduction_states_at_300_K_per_cm3": 4.5e+19, "distance_to_the_next_conduction_band_of_its_spin_eV": 0.0, "hole_mass_mₑ": 0.69, "hole_masses_by_direction_mₑ": {"along a": 0.36, "along c": 1.2, "along b": 1.4}, "hole_density_of_states_mass_mₑ": 0.78, "effective_density_of_valence_states_at_300_K_per_cm3": 1.7e+19, "distance_to_the_next_valence_band_of_its_spin_eV": 0.03}, "ground_state": {"method": "r²SCAN+rVV10", "program": "dft", "energy_above_hull_meV_per_atom": 0, "magnetic_order": "antiferromagnetic"}, "notes_on_the_results": {"notes": ["The magnetic cell is twice as large as the crystal's primitive cell. That folds the bands, so the next band can be the same one, brought from another wavevector."]}, "run_times": {"this_property": ["r²SCAN+rVV10 single point with band energies, 9 runs (24 atoms, 72 k-points, spin-polarised): from 2.3 min (bands at 1 k-point) to 30 min (bands at 160 k-points) on 16 vCPUs (Intel Xeon), summing to 2.0 h.", "BoltzTraP2, band interpolation and Boltzmann transport (24 atoms, 16 bands, 639 irreducible k-points): 14 s on 4 vCPUs (Intel Xeon).", "Together these used 32 vCPU-hours."]}}